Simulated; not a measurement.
{"series": "Ni clusters on monolayer MoTe₂", "what_changes": "the number of atoms", "about": "These values are gathered from the members' own records, and the series may have further members that aren't given here. A pair of members is compared in the methods that have both. The methods disagree on it if two put it in opposite orders, each by more than any stated margin, and it's otherwise too close to tell if one is within that margin. Signs are counted likewise. A percentage is null where the mean size is within the margin. Agreement between methods doesn't show that they're right.", "quantities": [{"quantity": "heaped less flat, for the whole cluster (positive if flat is lower), in eV", "methods_and_checks": ["Slab DFT in our DFT code, on the lowest flat and heaped clusters that a search with learned potentials and DFT found. Each semilocal method relaxed those, and any hybrid's or VASP's values are single points. A positive binding is a gain. One that breaks or much stretches a bond of the slab counts as reacted, and is used only where no other was found, or where most clusters react. A cluster is heaped if an atom sits on top of others, or stands over 1.2 Å above one and clearly further from the slab, so an upright one counts. Any other is called flat, and can be tilted, puckered or even three-dimensional. Either may be a saddle. This method missed our own marks against measurements. In r²SCAN+rVV10, dimers' binding on metals had a median error of 47% (0.09 eV; always guessing the measured median gives 34%), too strong in 6 of 14, with the right sign in 10 of 11 changes over 0.1 eV. Lone atoms' binding, nearly all on metals, had a median error of 26% (0.53 eV; always guessing the measured median gives 15%), too strong in 21 of 26, with the right sign in 48 of 62 changes over 0.1 eV. Whether the flat cluster of six is the lower gave the observed wetting in 50 of 59 pairs, and wrongly said 'wets' in 9 and 'does not wet' in 0, while guessing that metals alone are wetted gets 50. No nitride, silica or passivated face was among these. The search can miss a form's lowest cluster, and the slab, its mesh or a sheet's cell can be too small. A search of twice the effort from another seed, on 25 random pairs whose surface mostly stays intact, ended over 0.1 eV lower for 8 of 129 structures and as much higher for 1 (by at most 1.2 eV, or 11% of that one's binding against free atoms). It found 6 forms that the first hadn't, and missed 3. With a denser mesh (and a metal one layer thicker) or a wider sheet, the binding per atom of 12 clusters of four against free atoms moved by at most 0.09 eV (2%). Heaped less flat moved by at most 0.11 eV (10% of its mean size), but for one case whose new search missed the lowest heap, by 2.0 eV."], "members": [{"member": "2 atoms", "note": "Its flat form's atoms differ in height by 1.8 Å, so that form isn't a level layer. Its heaped form reaches 1.9 Å deeper than the flat one, into the surface or a hollow of it, and so isn't a mound on top. A reacted structure lies 1.1 eV lower in r²SCAN+rVV10. Its own record lists doubts.", "r²SCAN+rVV10": -0.14, "PBEsol": -0.08, "rev-vdW-DF2": -0.04, "HSE06+D3(BJ)": 0.05}, {"member": "3 atoms", "note": "Its flat form's atoms differ in height by 1.6 Å, so that form isn't a level layer. Its heaped form reaches 1.8 Å deeper than the flat one, into the surface or a hollow of it, and so isn't a mound on top. A reacted structure lies 0.5 eV lower in r²SCAN+rVV10. Its own record lists doubts.", "r²SCAN+rVV10": 0.77}, {"member": "4 atoms", "note": "Its flat form's atoms differ in height by 1.4 Å, so that form isn't a level layer. Its heaped form reaches 1.7 Å deeper than the flat one, into the surface or a hollow of it, and so isn't a mound on top. A reacted structure lies 1.0 eV lower in r²SCAN+rVV10. Its own record lists doubts.", "r²SCAN+rVV10": 1.29, "PBEsol": 1.12, "rev-vdW-DF2": 1.28, "HSE06+D3(BJ)": 1.18}, {"member": "5 atoms", "note": "Its flat form's atoms differ in height by 3.5 Å, so that form isn't a level layer. A reacted structure lies 3.5 eV lower in r²SCAN+rVV10. Its own record lists doubts.", "r²SCAN+rVV10": -0.3, "PBEsol": -0.57, "rev-vdW-DF2": -0.43}, {"member": "6 atoms", "note": "Its flat form's atoms differ in height by 3.5 Å, so that form isn't a level layer. Its heaped form reaches 1.6 Å deeper than the flat one, into the surface or a hollow of it, and so isn't a mound on top. A reacted structure lies 4.8 eV lower in r²SCAN+rVV10. In PBEsol a structure is from another search. Its own record lists doubts.", "r²SCAN+rVV10": -1.04, "PBEsol": -1.15, "rev-vdW-DF2": -0.91, "HSE06+D3(BJ)": -0.33}], "agreement": {"margin": 0.05, "all methods": {"on_each_member's_sign": {"agree": 3, "disagree": 0, "too_close_to_tell": 1}, "on_each_pair's_order": {"agree": 6, "disagree": 0}}, "PBEsol against r²SCAN+rVV10": {"on_each_member's_sign": {"agree": 4, "disagree": 0}, "on_each_pair's_order": {"agree": 6, "disagree": 0}, "mean_difference": -0.122, "mean_absolute_difference_as_percent_of_the_mean_size": 22.0, "mean_absolute_difference_in_changes_between_members_as_percent_of_their_mean_size": 14.7}, "rev-vdW-DF2 against r²SCAN+rVV10": {"on_each_member's_sign": {"agree": 3, "disagree": 0, "too_close_to_tell": 1}, "on_each_pair's_order": {"agree": 6, "disagree": 0}, "mean_difference": 0.0225, "mean_absolute_difference_as_percent_of_the_mean_size": 13.4, "mean_absolute_difference_in_changes_between_members_as_percent_of_their_mean_size": 12.4}, "HSE06+D3(BJ) against r²SCAN+rVV10": {"on_each_member's_sign": {"agree": 2, "disagree": 0, "too_close_to_tell": 1}, "on_each_pair's_order": {"agree": 3, "disagree": 0}, "mean_difference": 0.263, "mean_absolute_difference_as_percent_of_the_mean_size": 40.9, "mean_absolute_difference_in_changes_between_members_as_percent_of_their_mean_size": 35.2}}}, {"quantity": "binding of the last atom, against a lone adatom, in eV", "methods_and_checks": ["Slab DFT in our DFT code, on the lowest flat and heaped clusters that a search with learned potentials and DFT found. Each semilocal method relaxed those, and any hybrid's or VASP's values are single points. A positive binding is a gain. One that breaks or much stretches a bond of the slab counts as reacted, and is used only where no other was found, or where most clusters react. A cluster is heaped if an atom sits on top of others, or stands over 1.2 Å above one and clearly further from the slab, so an upright one counts. Any other is called flat, and can be tilted, puckered or even three-dimensional. Either may be a saddle. This method missed our own marks against measurements. In r²SCAN+rVV10, dimers' binding on metals had a median error of 47% (0.09 eV; always guessing the measured median gives 34%), too strong in 6 of 14, with the right sign in 10 of 11 changes over 0.1 eV. Lone atoms' binding, nearly all on metals, had a median error of 26% (0.53 eV; always guessing the measured median gives 15%), too strong in 21 of 26, with the right sign in 48 of 62 changes over 0.1 eV. Whether the flat cluster of six is the lower gave the observed wetting in 50 of 59 pairs, and wrongly said 'wets' in 9 and 'does not wet' in 0, while guessing that metals alone are wetted gets 50. No nitride, silica or passivated face was among these. The search can miss a form's lowest cluster, and the slab, its mesh or a sheet's cell can be too small. A search of twice the effort from another seed, on 25 random pairs whose surface mostly stays intact, ended over 0.1 eV lower for 8 of 129 structures and as much higher for 1 (by at most 1.2 eV, or 11% of that one's binding against free atoms). It found 6 forms that the first hadn't, and missed 3. With a denser mesh (and a metal one layer thicker) or a wider sheet, the binding per atom of 12 clusters of four against free atoms moved by at most 0.09 eV (2%). Heaped less flat moved by at most 0.11 eV (10% of its mean size), but for one case whose new search missed the lowest heap, by 2.0 eV."], "members": [{"member": "2 atoms", "note": "Its flat form's atoms differ in height by 1.8 Å, so that form isn't a level layer. Its heaped form reaches 1.9 Å deeper than the flat one, into the surface or a hollow of it, and so isn't a mound on top. A reacted structure lies 1.1 eV lower in r²SCAN+rVV10. Its own record lists doubts.", "r²SCAN+rVV10": -0.74, "PBEsol": -0.68, "rev-vdW-DF2": -0.74, "HSE06+D3(BJ)": -0.87}, {"member": "3 atoms", "note": "In r²SCAN+rVV10 the lone adatom has sunk into the surface, while 1 of the 3 atoms of the cluster that the energies use lies over 1.5 Å higher. So its bindings against lone adatoms include the cost of bringing those up, and don't say how atoms bind when they meet on top of the surface. Its flat form's atoms differ in height by 1.6 Å, so that form isn't a level layer. Its heaped form reaches 1.8 Å deeper than the flat one, into the surface or a hollow of it, and so isn't a mound on top. A reacted structure lies 0.5 eV lower in r²SCAN+rVV10. Its own record lists doubts.", "r²SCAN+rVV10": 0.15}, {"member": "4 atoms", "note": "In r²SCAN+rVV10 the lone adatom has sunk into the surface, while 1 of the 4 atoms of the cluster that the energies use lies over 1.5 Å higher. So its bindings against lone adatoms include the cost of bringing those up, and don't say how atoms bind when they meet on top of the surface. Its flat form's atoms differ in height by 1.4 Å, so that form isn't a level layer. Its heaped form reaches 1.7 Å deeper than the flat one, into the surface or a hollow of it, and so isn't a mound on top. A reacted structure lies 1.0 eV lower in r²SCAN+rVV10. Its own record lists doubts.", "r²SCAN+rVV10": -0.21}, {"member": "5 atoms", "note": "In r²SCAN+rVV10 the lone adatom has sunk into the surface, while 4 of the 5 atoms of the cluster that the energies use lie over 1.5 Å higher. So its bindings against lone adatoms include the cost of bringing those up, and don't say how atoms bind when they meet on top of the surface. Its flat form's atoms differ in height by 3.5 Å, so that form isn't a level layer. A reacted structure lies 3.5 eV lower in r²SCAN+rVV10. Its own record lists doubts.", "r²SCAN+rVV10": -2.94, "PBEsol": -2.53, "rev-vdW-DF2": -2.57}, {"member": "6 atoms", "note": "In r²SCAN+rVV10 the lone adatom has sunk into the surface, while 4 of the 6 atoms of the cluster that the energies use lie over 1.5 Å higher. So its bindings against lone adatoms include the cost of bringing those up, and don't say how atoms bind when they meet on top of the surface. Its flat form's atoms differ in height by 3.5 Å, so that form isn't a level layer. Its heaped form reaches 1.6 Å deeper than the flat one, into the surface or a hollow of it, and so isn't a mound on top. A reacted structure lies 4.8 eV lower in r²SCAN+rVV10. In PBEsol a structure is from another search. Its own record lists doubts.", "r²SCAN+rVV10": 0.01, "PBEsol": -0.12, "rev-vdW-DF2": -0.17}], "agreement": {"margin": 0.05, "all methods": {"on_each_member's_sign": {"agree": 2, "disagree": 0, "too_close_to_tell": 1}, "on_each_pair's_order": {"agree": 3, "disagree": 0}}, "PBEsol against r²SCAN+rVV10": {"on_each_member's_sign": {"agree": 2, "disagree": 0, "too_close_to_tell": 1}, "on_each_pair's_order": {"agree": 3, "disagree": 0}, "mean_difference": 0.113, "mean_absolute_difference_as_percent_of_the_mean_size": 16.3, "mean_absolute_difference_in_changes_between_members_as_percent_of_their_mean_size": 18.3}, "rev-vdW-DF2 against r²SCAN+rVV10": {"on_each_member's_sign": {"agree": 2, "disagree": 0, "too_close_to_tell": 1}, "on_each_pair's_order": {"agree": 3, "disagree": 0}, "mean_difference": 0.0633, "mean_absolute_difference_as_percent_of_the_mean_size": 14.9, "mean_absolute_difference_in_changes_between_members_as_percent_of_their_mean_size": 18.6}}}, {"quantity": "energy per atom over the bulk metal, in eV", "methods_and_checks": ["Slab DFT in our DFT code, on the lowest flat and heaped clusters that a search with learned potentials and DFT found. Each semilocal method relaxed those, and any hybrid's or VASP's values are single points. A positive binding is a gain. One that breaks or much stretches a bond of the slab counts as reacted, and is used only where no other was found, or where most clusters react. A cluster is heaped if an atom sits on top of others, or stands over 1.2 Å above one and clearly further from the slab, so an upright one counts. Any other is called flat, and can be tilted, puckered or even three-dimensional. Either may be a saddle. This method missed our own marks against measurements. In r²SCAN+rVV10, dimers' binding on metals had a median error of 47% (0.09 eV; always guessing the measured median gives 34%), too strong in 6 of 14, with the right sign in 10 of 11 changes over 0.1 eV. Lone atoms' binding, nearly all on metals, had a median error of 26% (0.53 eV; always guessing the measured median gives 15%), too strong in 21 of 26, with the right sign in 48 of 62 changes over 0.1 eV. Whether the flat cluster of six is the lower gave the observed wetting in 50 of 59 pairs, and wrongly said 'wets' in 9 and 'does not wet' in 0, while guessing that metals alone are wetted gets 50. No nitride, silica or passivated face was among these. The search can miss a form's lowest cluster, and the slab, its mesh or a sheet's cell can be too small. A search of twice the effort from another seed, on 25 random pairs whose surface mostly stays intact, ended over 0.1 eV lower for 8 of 129 structures and as much higher for 1 (by at most 1.2 eV, or 11% of that one's binding against free atoms). It found 6 forms that the first hadn't, and missed 3. With a denser mesh (and a metal one layer thicker) or a wider sheet, the binding per atom of 12 clusters of four against free atoms moved by at most 0.09 eV (2%). Heaped less flat moved by at most 0.11 eV (10% of its mean size), but for one case whose new search missed the lowest heap, by 2.0 eV."], "members": [{"member": "2 atoms", "note": "Its flat form's atoms differ in height by 1.8 Å, so that form isn't a level layer. Its heaped form reaches 1.9 Å deeper than the flat one, into the surface or a hollow of it, and so isn't a mound on top. A reacted structure lies 1.1 eV lower in r²SCAN+rVV10. Its own record lists doubts.", "r²SCAN+rVV10": 1.28, "PBEsol": 1.22, "rev-vdW-DF2": 1.23}, {"member": "3 atoms", "note": "Its flat form's atoms differ in height by 1.6 Å, so that form isn't a level layer. Its heaped form reaches 1.8 Å deeper than the flat one, into the surface or a hollow of it, and so isn't a mound on top. A reacted structure lies 0.5 eV lower in r²SCAN+rVV10. Its own record lists doubts.", "r²SCAN+rVV10": 1.11}, {"member": "4 atoms", "note": "Its flat form's atoms differ in height by 1.4 Å, so that form isn't a level layer. Its heaped form reaches 1.7 Å deeper than the flat one, into the surface or a hollow of it, and so isn't a mound on top. A reacted structure lies 1.0 eV lower in r²SCAN+rVV10. Its own record lists doubts.", "r²SCAN+rVV10": 1.11, "PBEsol": 1.06, "rev-vdW-DF2": 1.03}, {"member": "5 atoms", "note": "Its flat form's atoms differ in height by 3.5 Å, so that form isn't a level layer. A reacted structure lies 3.5 eV lower in r²SCAN+rVV10. Its own record lists doubts.", "r²SCAN+rVV10": 1.66, "PBEsol": 1.53, "rev-vdW-DF2": 1.51}, {"member": "6 atoms", "note": "Its flat form's atoms differ in height by 3.5 Å, so that form isn't a level layer. Its heaped form reaches 1.6 Å deeper than the flat one, into the surface or a hollow of it, and so isn't a mound on top. A reacted structure lies 4.8 eV lower in r²SCAN+rVV10. In PBEsol a structure is from another search. Its own record lists doubts.", "r²SCAN+rVV10": 1.53, "PBEsol": 1.44, "rev-vdW-DF2": 1.43}], "agreement": {"margin": 0.04, "all methods": {"on_each_member's_sign": {"agree": 4, "disagree": 0}, "on_each_pair's_order": {"agree": 6, "disagree": 0}}, "PBEsol against r²SCAN+rVV10": {"on_each_member's_sign": {"agree": 4, "disagree": 0}, "on_each_pair's_order": {"agree": 6, "disagree": 0}, "mean_difference": -0.0825, "mean_absolute_difference_as_percent_of_the_mean_size": 5.9, "mean_absolute_difference_in_changes_between_members_as_percent_of_their_mean_size": 14.2}, "rev-vdW-DF2 against r²SCAN+rVV10": {"on_each_member's_sign": {"agree": 4, "disagree": 0}, "on_each_pair's_order": {"agree": 6, "disagree": 0}, "mean_difference": -0.095, "mean_absolute_difference_as_percent_of_the_mean_size": 6.8, "mean_absolute_difference_in_changes_between_members_as_percent_of_their_mean_size": 16.8}}}]}